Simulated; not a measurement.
{"formula": "Fr2NaCmBr6", "space_group": "Fm-3m", "property": "effective masses", "method": {"name": "r²SCAN+rVV10 without spin–orbit coupling or phonons, as the bare bands' conductivity masses, averaged over each edge's carriers at 300 K", "program": "The DFT code and BoltzTraP2 26.3.1", "known_error": "We have no test on magnets or on bands as narrow as its electrons', whose masses depend strongly on the functional, and whose real carriers often hop as small polarons."}, "notes": ["The distance to the next band is the least at one k-point, among the states within 0.1 eV of the edge.", "A density-of-states mass is that of one band with both spins which would hold as many carriers.", "Spin–orbit coupling splits a degenerate valence top, and in our tests on nine cubic crystals made the holes' density-of-states mass 1.8 times lighter.", "The moments are held in their order, which a real crystal may have lost at 300 K. Another order, even of nearly the same energy, can halve or double a heavy mass.", "Values are capped at 50 mₑ. A heavier mass is only rough, and the interpolation's noise can make it far too light.", "In reality an actinide's 5f bands are much changed by spin–orbit coupling and by correlation, which are left out, so the figures for any edge that is made of them are only a rough guide.", "The remaining notes are on the crystal's structure and ground state.", "Nearly all the compounds of Cm and Fr from which the hull is built are copies of like elements' compounds, so a missing competing phase is likelier than usual.", "The gap of a halide in r²SCAN+rVV10 is typically 25 to 35% too narrow, by our tests.", "With spin–orbit coupling a gap in r²SCAN+rVV10 is usually too narrow, so it needn't be nearer the real one than the gap without.", "r²SCAN+rVV10 can choose the wrong magnetic order, or give one to a crystal that really has none."], "caution": "Some of these results are doubtful; see the notes after them.", "structure": {"cell": {"a": 11.361}, "sites": [["Fr", "8c", 0.25, 0.25, 0.25], ["Na", "4a", 0, 0, 0], ["Cm", "4b", 0.5, 0.5, 0.5], ["Br", "24e", 0.2509, 0, 0]], "relaxed_in": "r²SCAN+rVV10", "starting_structure": "a guess, made by putting other elements into another crystal's structure, with its cell estimated from like compounds, by learned potentials and a fit to DFT's volumes"}, "values": {"electron_mass_mₑ": "over 50", "electron_density_of_states_mass_mₑ": 17, "effective_density_of_conduction_states_at_300_K_per_cm3": 1.8e+21, "conduction_bottom_at": "Γ", "distance_to_the_next_conduction_band_of_its_spin_eV": 0.12, "distance_to_the_conduction_bottom_of_the_other_spin_eV": 0.98, "hole_mass_mₑ": 2.4, "hole_density_of_states_mass_mₑ": 3.8, "effective_density_of_valence_states_at_300_K_per_cm3": 1.9e+20, "valence_top_at": "Γ", "distance_to_the_next_valence_band_of_its_spin_eV": 0.0, "distance_to_the_valence_top_of_the_other_spin_eV": 0.19}, "ground_state": {"method": "r²SCAN+rVV10", "program": "dft", "energy_above_hull_meV_per_atom": 0, "magnetic_order": "ferromagnetic", "kind_of_order_is_decided_in_this_method": false}, "notes_on_the_results": {"notes": ["Electrons, whose edge lies at Γ: 840 mₑ in all directions. Their density-of-states mass, that of one band with both spins which would hold as many carriers as all their valleys do, is 17.2 mₑ. At the edge's own wavevector, the next band of its spin lies 0.16 eV higher. Among the states within 0.1 eV of the edge, that vertical distance falls to about 0.12 eV. The other spin's edge lies about 0.98 eV higher.", "Three bands of one spin meet at the valence top, to within 5 meV.", "HSE06 puts a band edge in another valley, so the masses may differ from these.", "HSE06 puts the conduction bottom in the other spin, so the electrons' masses may differ from these.", "The remaining notes are on the crystal's structure and ground state.", "The magnetic order is undecided, since the lowest states are too close to rank with confidence. The spins lie 8.0 Å or more apart and hardly couple, so they would be paramagnetic at all but the lowest temperatures.", "The gap depends on the order: in r²SCAN+rVV10 and on the same k-points, another state, with opposed spins and no net moment, has a gap that is 0.09 eV wider."]}, "run_times": {"this_property": ["r²SCAN+rVV10 single point with band energies, 6 runs (10 atoms, 128 k-points, spin-polarised): from 12 s (bands at 10 k-points) to 71 s (bands at 320 k-points) on 16 vCPUs, summing to 4.4 min.", "BoltzTraP2, band interpolation and Boltzmann transport (10 atoms, 19 bands, 200 irreducible k-points): 9 s on 4 vCPUs (Intel Xeon).", "Together these used 72 vCPU-minutes."]}}